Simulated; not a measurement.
{"property": "nucleation of a metal on a surface: a small cluster, flat against heaped", "metal": "Pt", "atoms": 5, "substrate": "W(110)", "series": ["Pt clusters on W(110), by the number of atoms", "Clusters of 5 atoms on W(110), by the metal", "Clusters of 5 Pt atoms, by the substrate"], "slab": "The slab was cut from the bulk crystal, and its lowest 48 atoms are held. Its cell has 96 atoms.", "method": "Plane-wave PAW DFT, with a dipole correction, a 3×3 k-mesh and 0.15 eV of Gaussian smearing, from which the energies are extrapolated to none. r²SCAN+rVV10 (cutoff 570 eV) chose the structures. RPBE (420 eV) and PBEsol (420 eV) relaxed those again wherever they give a value, with no wider search. Each of these has its own lattice constant. In the DFT code each final energy had a search for lower electronic states with collinear spins, which doesn't try every magnetic order. There is no spin–orbit, zero-point or thermal term, and no vibrations were calculated. The free atom is in each method's lowest state, which needn't be the real atom's.", "search": "The learned potentials PET-MAD-S v1.6.0 and PET-OMat-S v1.0.0 (with D3) relaxed 200 random, grown and altered starts, and any that split or came within 4.3 Å of its periodic image was dropped. r²SCAN+rVV10 at 450 eV on a 2×2 k-mesh shifted off Γ began to relax 14 of their low structures, and went on with 5, of which 3 had the full settings. A potential also chose some of the relaxations' steps, but every structure here ends on DFT's own forces (at most 0.06 eV/Å, or 0.08 in the other relaxed methods).", "definitions": "A cluster is heaped if an atom sits on top of others, or stands over 1.2 Å above one and clearly further from the slab, so an upright one counts. Any other is called flat, and can be tilted, puckered or even three-dimensional. Either may be a saddle. One under which a bond of the slab has parted counts apart, as reacted. Reactions, alloying and defects weren't searched for. But for their difference, the energies are of the lower of flat and heaped, and a positive binding is a gain.", "known_errors": "This method missed our own marks against measurements. In r²SCAN+rVV10, dimers' binding on metals had a median error of 47% (0.09 eV; always guessing the measured median gives 34%), too strong in 6 of 14, with the right sign in 10 of 11 changes over 0.1 eV. Lone atoms' binding, nearly all on metals, had a median error of 26% (0.53 eV; always guessing the measured median gives 15%), too strong in 21 of 26, with the right sign in 48 of 62 changes over 0.1 eV. Whether the flat cluster of six is the lower gave the observed wetting in 50 of 59 pairs, and wrongly said 'wets' in 9 and 'does not wet' in 0, while guessing that metals alone are wetted gets 50. No nitride, silica or passivated face was among these. A search of twice the effort from another seed, on 25 random pairs of this sort, ended over 0.1 eV lower for 8 of 129 structures and as much higher for 1 (by at most 1.2 eV, or 11% of that one's binding against free atoms). It found 6 forms that the first hadn't, and missed 3. With a denser mesh (and a metal one layer thicker) or a wider sheet, the binding per atom of 12 clusters of four against free atoms moved by at most 0.09 eV (2%). Heaped less flat moved by at most 0.11 eV (10% of its mean size), but for one case whose new search missed the lowest heap, by 2.0 eV.", "doubts": ["Some of these results are doubtful; see the notes after them."], "energies_eV": {"heaped less flat, for the whole cluster (positive if flat is lower)": {"r²SCAN+rVV10": 2.43, "RPBE": 2.15, "PBEsol": 2.32}, "binding per atom, against lone adatoms": {"r²SCAN+rVV10": 0.18, "RPBE": 0.07, "PBEsol": 0.2}, "binding of the last atom, against a lone adatom": {"r²SCAN+rVV10": 0.3, "RPBE": 0.16, "PBEsol": 0.34}, "energy per atom over the bulk metal": {"r²SCAN+rVV10": -0.95, "RPBE": -1.13, "PBEsol": -0.88}, "binding per atom, against free atoms": {"r²SCAN+rVV10": 7.06, "RPBE": 5.95, "PBEsol": 7.29}, "binding against two clusters, of 3 and 2 atoms": {"r²SCAN+rVV10": 0.49, "RPBE": 0.31, "PBEsol": 0.54}}, "agreement_on_the_sign": {"heaped less flat, for the whole cluster (positive if flat is lower)": "all 3 methods agree", "binding per atom, against lone adatoms": "all 3 methods agree"}, "structures_in_r²SCAN+rVV10": {"surface_cell_ang": [[10.95, -7.74], [7.3, 10.33]], "flat": {"shape": "a line", "raised_atoms": 0, "distances_between_neighbours_ang": [2.71, 2.71, 2.75, 2.75], "each_atom's_nearest_in_the_slab_ang": ["W 2.52, W 2.54, W 2.82", "W 2.56, W 2.57, W 2.85, W 2.92", "W 2.55, W 2.55, W 2.88, W 2.89", "W 2.56, W 2.57, W 2.86, W 2.91", "W 2.52, W 2.54, W 2.83, W 2.89"], "heights_over_the_clean_slab's_highest_atom_but_H_ang": [1.9, 1.95, 1.93, 1.95, 1.9], "largest_move_of_a_slab_atom_but_H_ang": 0.19, "bader_charge_e": -3.68, "atoms'_Hirshfeld_moments_muB": [0.0, 0.0, 0.0, 0.0, 0.0], "moment_of_the_cell_muB": 0.0, "work_function_eV": 4.65, "binding_within_the_cluster_lifted_off_and_frozen_eV": 8.88, "binding_of_that_frozen_cluster_to_the_slab_eV": 26.41, "distance_to_its_periodic_image_ang": 7.7, "atoms_from_its_middle_ang": ["Pt 5.45 0.06 -0.03", "Pt 2.71 0.02 0.02", "Pt 0.00 0.00 0.01", "Pt -2.71 -0.02 0.02", "Pt -5.45 -0.06 -0.03"], "nearest_slab_atoms_ang": ["W -6.48 -1.39 -1.91", "W 6.49 1.38 -1.91", "W 4.44 -1.38 -1.85", "W -4.44 1.37 -1.85", "W -1.05 -1.39 -1.86", "W 1.06 1.39 -1.86", "W 1.71 -1.40 -1.86", "W -1.70 1.39 -1.86", "W -3.77 -1.39 -1.87", "W 3.78 1.39 -1.87", "W -7.25 1.27 -1.87", "W 7.25 -1.27 -1.87"]}, "heaped": {"shape": "three-dimensional", "raised_atoms": 1, "distances_between_neighbours_ang": [2.58, 2.59, 2.82, 2.82, 2.82, 2.82, 2.83, 2.87], "each_atom's_nearest_in_the_slab_ang": ["W 2.48, W 2.59", "W 2.55, W 2.55, W 2.86", "W 2.48, W 2.59", "W 3.76", "W 2.55, W 2.55, W 2.89, W 2.90"], "heights_over_the_clean_slab's_highest_atom_but_H_ang": [1.93, 1.98, 1.93, 3.81, 1.98], "largest_move_of_a_slab_atom_but_H_ang": 0.16, "bader_charge_e": -2.95, "atoms'_Hirshfeld_moments_muB": [0.0, 0.0, 0.0, 0.0, 0.0], "moment_of_the_cell_muB": 0.0, "work_function_eV": 4.9, "binding_within_the_cluster_lifted_off_and_frozen_eV": 13.66, "binding_of_that_frozen_cluster_to_the_slab_eV": 19.19, "distance_to_its_periodic_image_ang": 9.0, "atoms_from_its_middle_ang": ["Pt -1.02 -1.46 -0.40", "Pt 1.79 -1.27 -0.34", "Pt 1.03 1.45 -0.40", "Pt -0.02 0.01 1.48", "Pt -1.78 1.26 -0.35"], "nearest_slab_atoms_ang": ["W 1.90 2.72 -2.33", "W -1.93 -2.70 -2.33", "W -0.84 2.69 -2.24", "W -2.81 -0.11 -2.24", "W 0.81 -2.66 -2.24", "W 2.78 0.13 -2.24", "W -0.02 0.01 -2.28", "W 3.56 -2.52 -2.21", "W -3.59 2.53 -2.21"]}}, "lone_adatom": {"binding_against_the_free_atom_eV": {"r²SCAN+rVV10": 6.88, "RPBE": 5.88, "PBEsol": 7.09}, "in_r²SCAN+rVV10": {"each_atom's_nearest_in_the_slab_ang": ["W 2.52, W 2.52, W 2.89"], "heights_over_the_clean_slab's_highest_atom_but_H_ang": [1.91], "largest_move_of_a_slab_atom_but_H_ang": 0.09, "bader_charge_e": -0.8, "atoms'_Hirshfeld_moments_muB": [0.0], "moment_of_the_cell_muB": 0.0, "work_function_eV": 4.83}}, "free_atom's_unpaired_electrons": {"r²SCAN+rVV10": 2.0, "RPBE": 2.0, "PBEsol": 2.0}, "bulk_metal_cohesive_energy_eV": {"r²SCAN+rVV10": 6.11, "RPBE": 4.83, "PBEsol": 6.41}, "clean_slab_in_r²SCAN+rVV10": {"work_function_eV": 4.98}, "other_runs": "Those of the lone adatom, the clean slab and the other references are in this pair's record of two atoms, and each smaller cluster's in its own.", "notes_on_the_results": {"doubts": ["The program questioned the state or energy of the free atom in PBEsol (fractionally_occupied_shell)."]}, "run_times": ["search for a cluster's structures on the learned potential PET-MAD-S v1.6.0 (101 atoms): 292 s on 8 vCPUs (AMD EPYC).", "search for a cluster's structures on the learned potential PET-OMat-S v1.0.0 (101 atoms): 301 s on 8 vCPUs (AMD EPYC).", "r²SCAN+rVV10 points of a first look at a cluster (first steps chosen on PET-MAD-S v1.6.0, corrected to them), in the DFT code, 10 runs (101 atoms): 148 to 584 s each on 8 vCPUs (AMD EPYC, Intel Xeon).", "r²SCAN+rVV10 points of a first look at a cluster (first steps chosen on PET-OMat-S v1.0.0, corrected to them), in the DFT code, 4 runs (101 atoms): 153 to 363 s each on 8 vCPUs (AMD EPYC, Intel Xeon).", "r²SCAN+rVV10 points that relax a cluster (first steps chosen on PET-OMat-S v1.0.0, corrected to them), in the DFT code, 3 runs (101 atoms): 198 to 232 s each on 8 vCPUs (AMD EPYC).", "r²SCAN+rVV10 points that relax a cluster, with the search for lower states (first steps chosen on PET-OMat-S v1.0.0, corrected to them), in the DFT code, 2 runs (101 atoms): 768 to 943 s each on 32 vCPUs (AMD EPYC, Intel Xeon).", "r²SCAN+rVV10 points that relax a cluster, with the search for lower states (first steps chosen on PET-MAD-S v1.6.0, corrected to them), in the DFT code (101 atoms): 673 s on 32 vCPUs (AMD EPYC).", "RPBE points that relax a cluster, with the search for lower states (first steps chosen on PET-OMat-S v1.0.0, corrected to them), in the DFT code, 2 runs (101 atoms): 252 to 350 s each on 32 vCPUs (AMD EPYC).", "PBEsol points that relax a cluster, with the search for lower states (first steps chosen on PET-OMat-S v1.0.0, corrected to them), in the DFT code, 2 runs (101 atoms): 220 to 301 s each on 32 vCPUs (Intel Xeon).", "r²SCAN+rVV10 single points of a cluster lifted off its slab, with the search for lower states, in the DFT code, 2 runs (5 atoms): 234 to 2,853 s each on 8 vCPUs (AMD EPYC, Intel Xeon)."]}